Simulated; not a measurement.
{"material": "Pnma Ni₂Ge(100) on P-1 HfZrO₄(001) [baddeleyite (001)]", "family": "metals on semiconductors and insulators", "design": {"substrate": "HfZrO4", "film": "Ni2Ge", "fit": 1}, "method": "One abrupt interface between two stoichiometric slabs in vacuum, at 0 K, with the film strained to the substrate. Indices are on the axes of each space group's standard setting. Each crystal was relaxed beforehand in r²SCAN+rVV10 in VASP. The learned potential PET-MAD ranked its faces and endings, and with D3 chose the arrangement, and but for magnetic metals and some other magnets set the film's thinning and inner displacements and each slab's far face, which DFT holds as they are. r²SCAN+rVV10 in our DFT code (PAW, 480 eV, dipole correction) relaxed up to 6 Å on each side of the interface, and the same atoms of each slab alone, for up to three pairs of endings. The values are those of the pair with the highest work of separation less the cost of its two cuts, which is the potential's less what the bare slabs gain in DFT. Band edges are those of the unstrained bulk crystals in HSE06, plus any spin–orbit shift from r²SCAN in VASP, lined up by the atoms' potentials in each slab's middle, and followed to the interface along any field there.", "check_against_measurements": {"summary": "The barriers were compared with published measurements on 249 pairs, whatever face was measured and with a pair's two barriers related by its measured gap, and were 0.45 eV off for electrons and 0.53 for holes (root mean square), with the largest misses on wide gaps. Their differences between two substrates under one metal beat predicting none, though for electrons only narrowly without the gaps of over 5 eV, but those between two metals on one substrate didn't: they were 0.44 eV off against 0.38, though 70% of those measured at 0.2 eV or more had the right sign. The works were compared with those of 62 pairs, mostly from liquid drops on ceramics or glass and then raised by 28% (the median by which the solid metals' calculated surface energies exceed their liquids' measured surface tensions), and were 0.76 J/m² too high on average, most of all on nitrides, SiC and diamond, and their differences were worse than predicting none (1.04 against 0.54 J/m²). The dipole is unchecked. Where two metals' barriers were calculated to differ by 0.65 eV or more, the measured difference was typically a third of that, so a ranking of metals is the calculation's, and may not hold in real contacts. The 25 electron barriers that were calculated at 0.6 eV or less, with 1.5 eV or more for holes, were 0.5 eV too low on average. About a fifth of the library was added after this comparison: most of its magnets, ordered alloys and semimetals, every crystal of over 24 atoms, and those with Pr, Nd or a noble gas. Eleven electron barriers with those metals, seven of them Cr's, were then 0.77 eV off, or 0.43 without Cr on BN, which was 2.2 eV too low. Three more were stopped unfinished.", "properties": {"electron barrier": {"bar": "missed, with an error in a change of substrate of 0.63 eV, against a bar of 0.40 and 1.31 for predicting no change", "least_change_taken_as_resolved": "0.65 eV"}, "hole barrier": {"bar": "missed, with an error in a change of substrate of 0.80 eV, against a bar of 0.40 and 1.71 for predicting no change", "least_change_taken_as_resolved": "0.8 eV"}}, "failed": {"a barrier's change between two metals on one substrate": "an error of 0.44 eV, against a bar of 0.40 and 0.38 for predicting no change", "work of separation": "an error in a change of 1.04 J/m², against a bar of 0.45 and 0.54 for predicting no change"}}, "known_limit": "Against measurements of liquid metals on crystals with a gap, this method's works of separation did worse than predicting no change. They are those of ideal, clean faces, and can be many times the measured ones, above all on diamond, SiC and nitrides.", "warnings": ["HfZrO₄ is a small ordered cell, which stands for a crystal whose mixed atoms are usually disordered. Its gap and band edges may differ from a random one's by a few tenths of an eV.", "Nothing tests how far the two crystals would react in time, or whether this interface could be grown. Other faces, endings or oxygen contents can give very different values."], "caution": "Some of these results are doubtful; see the notes after them.", "substrate": {"formula": "HfZrO4", "space_group": "P-1", "lattice_lengths_A": [5.118, 5.194, 5.295], "face": "(001)", "cells_in_the_ending": 1, "outer_planes_before_relaxing": "O, ZrO at 0.8 Å, HfO at 1.6 Å, O₂ at 2.5 Å (the cut goes through a plane of O₂, and leaves it partly filled, with O)", "on_the_relaxed_bare_face": "each element's outermost atom lies at a depth of 0.0 Å for O, 0.9 Å for Zr and 1.2 Å for Hf", "hse06_gap_eV": 5.37, "r2scan_rvv10_gap_without_spin_orbit_coupling_eV": 4.29, "spin_orbit_coupling_included": true, "bare_ionisation_energy_eV": 8.3, "bare_electron_affinity_eV": 2.93}, "film": {"formula": "Ni2Ge", "space_group": "Pnma", "lattice_lengths_A": [5.055, 3.787, 7.165], "face": "(100)", "cells_in_the_ending": 1, "outer_planes_before_relaxing": "Ni, NiGe at 0.7 Å, NiGe at 1.3 Å, Ni at 2.1 Å", "on_the_relaxed_bare_face": "each element's outermost atom lies at a depth of 0.0 Å for Ni and 0.4 Å for Ge", "note": "The lattice lengths are the unstrained crystal's, and the bare levels the strained film's.", "bare_work_function_eV": 4.85}, "fit": "2 cells of Ni₂Ge(100) on 2 of HfZrO₄(001), with [001] along [1-10], in 53.2 Å² and 156 atoms; the film is strained by +1.7% and −3.7% in the plane and +2.0% along its normal", "values": {"electron_barrier_eV": 1.15, "hole_barrier_eV": 4.22, "work_of_separation_J_per_m2": 1.27, "shortest_distance_across_A": 1.87, "interface_dipole_eV": 0.77}, "standard_errors": {}, "definitions": {"electron_barrier_eV": "The substrate's conduction edge less the Fermi level.", "hole_barrier_eV": "The Fermi level less the substrate's valence edge.", "work_of_separation_J_per_m2": "The energy to part the interface into two relaxed slabs, with the film still strained.", "shortest_distance_across_A": "The shortest distance between an atom of the substrate and one of the film.", "interface_dipole_eV": "How far joining raises the film's levels against the substrate's, from where a common vacuum level puts them."}, "search": ["the learned potential PET-MAD, with D3's dispersion, relaxed 32 placings of 2 pairs of endings, and has a work of separation of 1.44 J/m² for this one", "HfZrO₄ ends, before relaxing and in one cell of its face, in O, ZrO at 0.8 Å, HfO at 1.6 Å, O₂ at 2.5 Å (the cut goes through a plane of O₂, and leaves it partly filled, with O)", "Ni₂Ge ends, before relaxing and in one cell of its face, in Ni, NiGe at 0.7 Å, NiGe at 1.3 Å, Ni at 2.1 Å", "HfZrO₄'s indices are on its ordered cell's axes, and its (001) is the (001) face of its parent baddeleyite"], "other_endings": ["in the same DFT with HfZrO₄ ending in O, HfO at 0.8 Å, ZrO at 1.5 Å, O₂ at 2.5 Å (the cut goes through a plane of O₂, and leaves it partly filled, with O), which ranks 0.07 J/m² behind: electron barrier 1.33 eV, hole barrier 4.03 eV, dipole +0.52 eV and work of separation 1.25 J/m², with a bare ionisation energy of 8.36 eV for HfZrO₄ and Ni–O nearest across (its joined cell's furthest atom, of O, moved 0.44 Å)"], "bonding": "shortest distance across 1.87 Å (Ni–O, the film's atom first); contacts within 1.17 times their covalent radii and 0.7 Å of both atoms' shortest: Ni–O 7.5 per nm² at 1.87–2.06 Å, Ge–Zr 1.9 per nm² at 3.12 Å", "structure": {"cell_A": [[-5.106, 5.194, 0.0], [-5.131, -5.194, 0.0], [0.0, 0.0, 48.0]], "symbols": "O O Zr Hf O O O O Hf Zr O O O O Zr Hf O O O O Hf Zr O O O O Zr Hf O O O O Hf Zr O O O O Zr Hf O O O O Hf Zr O O O O Zr Hf O O O O Hf Zr O O O O Zr Hf O O O O Hf Zr O O O O Zr Hf O O O O Hf Zr O O O O Zr Hf O O O O Hf Zr O O Ni Ni Ge Ge Ni Ni Ni Ni Ge Ge Ni Ni Ni Ni Ge Ge Ni Ni Ni Ni Ge Ge Ni Ni Ni Ni Ge Ge Ni Ni Ni Ni Ge Ge Ni Ni Ni Ni Ge Ge Ni Ni Ni Ni Ge Ge Ni Ni Ni Ni Ge Ge Ni Ni Ni Ni Ge Ge Ni Ni", "substrate_atoms": 96, "positions_from_the_learned_potential_A": [[-7.44, -1.47, 7.05], [-5.14, -4.12, 7.39], [-8.68, -0.18, 7.95], [-6.31, -2.71, 8.23], [-4.76, 3.68, 8.71], [-2.76, 1.36, 9.12], [-7.5, -1.19, 9.62], [-5.56, -3.47, 10.16], [-3.85, 2.86, 10.53], [-1.61, 0.26, 10.91], [-5.05, 4.31, 11.28], [-3.2, 1.36, 11.87], [-7.86, -1.33, 12.18], [-0.9, 0.89, 12.87], [-9.41, -0.19, 13.14], [-7.2, -2.78, 13.57], [-5.47, -1.71, 13.85], [-3.63, 1.3, 14.55], [-8.27, -1.25, 14.77], [-6.44, -3.44, 15.47], [-4.7, 2.83, 15.75], [-2.49, 0.24, 16.18], [-5.88, -0.85, 16.45], [-4.07, 1.37, 17.16], [-8.69, -1.33, 17.38], [-1.76, 0.88, 18.09], [-5.15, -0.21, 18.37], [-2.93, 2.4, 18.8], [-6.34, -1.72, 19.07], [-4.5, 1.28, 19.78], [-4.0, 3.93, 19.99], [-2.18, 1.75, 20.7], [-5.58, -2.38, 20.97], [-3.36, 0.23, 21.4], [-6.75, -0.86, 21.68], [-4.92, 1.35, 22.39], [-4.43, 3.86, 22.69], [-2.59, 0.91, 23.3], [-6.03, -0.21, 23.6], [-3.81, 2.36, 24.01], [-7.23, -1.68, 24.38], [-5.32, -3.96, 24.94], [-4.84, 3.86, 25.44], [-2.93, 1.57, 25.88], [-6.5, -2.4, 26.23], [-4.05, 0.17, 26.67], [-7.57, -1.0, 27.19], [-5.42, -3.6, 27.42], [-2.32, -1.47, 7.05], [-5.13, 1.07, 7.39], [-3.56, -0.18, 7.95], [-6.3, 2.48, 8.23], [-4.77, -1.52, 8.71], [-7.87, 1.36, 9.12], [-2.38, -1.19, 9.62], [-5.55, 1.72, 10.16], [-3.86, -2.34, 10.53], [-6.73, 0.26, 10.91], [-5.06, -0.89, 11.28], [-8.32, 1.36, 11.87], [-2.74, -1.33, 12.18], [-6.02, 0.89, 12.87], [-4.29, -0.19, 13.14], [-7.19, 2.41, 13.57], [-5.46, 3.48, 13.85], [-8.75, 1.3, 14.55], [-3.15, -1.25, 14.77], [-6.43, 1.76, 15.47], [-4.72, -2.37, 15.75], [-7.61, 0.24, 16.18], [-5.87, 4.34, 16.45], [-4.09, -3.83, 17.16], [-3.58, -1.33, 17.38], [-6.88, 0.88, 18.09], [-5.14, 4.99, 18.37], [-2.95, -2.79, 18.8], [-6.32, 3.47, 19.07], [-4.51, -3.91, 19.78], [-4.01, -1.26, 19.99], [-7.29, 1.75, 20.7], [-5.57, 2.82, 20.97], [-8.47, 0.23, 21.4], [-1.63, -0.86, 21.68], [-4.93, -3.84, 22.39], [-4.44, -1.34, 22.69], [-7.7, 0.91, 23.29], [-0.92, -0.22, 23.62], [-3.81, -2.84, 24.01], [-2.1, -1.71, 24.38], [-5.3, 1.23, 24.96], [-4.86, -1.3, 25.45], [-8.03, 1.55, 25.87], [-6.43, 2.69, 26.24], [-9.23, 0.2, 26.65], [-2.37, -1.0, 27.09], [-5.39, 1.47, 27.5], [-3.61, 2.44, 40.95], [-1.75, 0.57, 40.24], [-5.23, 4.07, 40.47], [-6.55, -2.38, 40.43], [-8.15, -0.76, 39.67], [-4.73, -4.21, 39.12], [-3.13, 1.96, 38.57], [-4.93, 3.78, 38.04], [-1.48, 0.28, 37.86], [-7.84, -1.06, 37.39], [-6.2, -2.73, 37.13], [-9.51, 0.63, 36.56], [-3.46, 2.3, 36.03], [-1.66, 0.48, 35.48], [-5.13, 3.99, 35.24], [-6.42, -2.51, 34.83], [-8.06, -0.82, 34.59], [-4.75, -4.19, 34.03], [-3.15, 1.96, 33.49], [-4.93, 3.77, 32.92], [-1.45, 0.25, 32.75], [-7.89, -0.99, 32.24], [-6.23, -2.7, 32.15], [-9.53, 0.65, 31.46], [-3.55, 2.45, 30.89], [-1.77, 0.58, 30.51], [-5.2, 4.13, 29.78], [-6.53, -2.39, 29.83], [-8.08, -0.76, 29.14], [-4.89, -4.05, 29.14], [-6.18, -0.16, 40.95], [-4.32, -2.03, 40.24], [-7.79, 1.48, 40.47], [-3.98, 0.22, 40.43], [-5.58, 1.84, 39.67], [-2.16, -1.62, 39.12], [-5.7, -0.64, 38.57], [-7.49, 1.18, 38.04], [-4.04, -2.31, 37.86], [-5.27, 1.54, 37.39], [-3.63, -0.14, 37.13], [-6.94, 3.22, 36.56], [-6.03, -0.29, 36.03], [-4.22, -2.12, 35.48], [-7.69, 1.39, 35.24], [-3.86, 0.09, 34.83], [-5.49, 1.78, 34.59], [-2.18, -1.6, 34.03], [-5.7, -0.62, 33.49], [-7.47, 1.19, 32.91], [-4.01, -2.34, 32.74], [-5.33, 1.61, 32.17], [-3.67, -0.1, 32.09], [-6.95, 3.27, 31.37], [-6.15, -0.19, 30.9], [-4.32, -2.01, 30.5], [-7.82, 1.5, 29.82], [-3.96, 0.2, 29.75], [-5.59, 1.88, 29.41], [-2.37, -1.4, 28.98]], "relaxed_positions_A": [[-7.44, -1.47, 7.05], [-5.14, -4.12, 7.39], [-8.68, -0.18, 7.95], [-6.31, -2.71, 8.23], [-4.76, 3.68, 8.71], [-2.76, 1.36, 9.12], [-7.5, -1.19, 9.62], [-5.56, -3.47, 10.16], [-3.85, 2.86, 10.53], [-1.61, 0.26, 10.91], [-5.05, 4.31, 11.28], [-3.2, 1.36, 11.87], [-7.86, -1.33, 12.18], [-0.9, 0.89, 12.87], [-9.41, -0.19, 13.14], [-7.2, -2.78, 13.57], [-5.47, -1.71, 13.85], [-3.63, 1.3, 14.55], [-8.27, -1.25, 14.77], [-6.44, -3.44, 15.47], [-4.7, 2.83, 15.75], [-2.49, 0.24, 16.18], [-5.88, -0.85, 16.45], [-4.07, 1.37, 17.16], [-8.69, -1.33, 17.38], [-1.76, 0.88, 18.09], [-5.15, -0.21, 18.37], [-2.93, 2.4, 18.8], [-6.34, -1.72, 19.07], [-4.5, 1.28, 19.78], [-4.0, 3.93, 19.99], [-2.18, 1.75, 20.7], [-5.58, -2.38, 20.97], [-3.36, 0.23, 21.4], [-6.75, -0.86, 21.68], [-4.92, 1.36, 22.37], [-4.44, 3.86, 22.67], [-2.6, 0.9, 23.29], [-6.02, -0.22, 23.61], [-3.81, 2.36, 24.02], [-7.22, -1.7, 24.35], [-5.31, -3.97, 24.91], [-4.83, 3.83, 25.43], [-2.93, 1.58, 25.87], [-6.51, -2.4, 26.22], [-4.03, 0.15, 26.66], [-7.55, -0.98, 27.15], [-5.43, -3.61, 27.38], [-2.32, -1.47, 7.05], [-5.13, 1.07, 7.39], [-3.56, -0.18, 7.95], [-6.3, 2.48, 8.23], [-4.77, -1.52, 8.71], [-7.87, 1.36, 9.12], [-2.38, -1.19, 9.62], [-5.55, 1.72, 10.16], [-3.86, -2.34, 10.53], [-6.73, 0.26, 10.91], [-5.06, -0.89, 11.28], [-8.32, 1.36, 11.87], [-2.74, -1.33, 12.18], [-6.02, 0.89, 12.87], [-4.29, -0.19, 13.14], [-7.19, 2.41, 13.57], [-5.46, 3.48, 13.85], [-8.75, 1.3, 14.55], [-3.15, -1.25, 14.77], [-6.43, 1.76, 15.47], [-4.72, -2.37, 15.75], [-7.61, 0.24, 16.18], [-5.87, 4.34, 16.45], [-4.09, -3.83, 17.16], [-3.58, -1.33, 17.38], [-6.88, 0.88, 18.09], [-5.14, 4.99, 18.37], [-2.95, -2.79, 18.8], [-6.32, 3.47, 19.07], [-4.51, -3.91, 19.78], [-4.01, -1.26, 19.99], [-7.29, 1.75, 20.7], [-5.57, 2.82, 20.97], [-8.47, 0.23, 21.4], [-1.63, -0.86, 21.68], [-4.92, -3.83, 22.36], [-4.44, -1.33, 22.67], [-7.71, 0.9, 23.28], [-0.92, -0.23, 23.63], [-3.8, -2.84, 24.02], [-2.08, -1.73, 24.37], [-5.3, 1.23, 24.93], [-4.85, -1.32, 25.41], [-8.03, 1.57, 25.87], [-6.41, 2.67, 26.28], [-9.23, 0.2, 26.65], [-2.32, -0.97, 27.05], [-5.38, 1.42, 27.46], [-3.67, 2.53, 40.99], [-1.8, 0.66, 40.28], [-5.28, 4.17, 40.51], [-6.6, -2.28, 40.46], [-8.2, -0.66, 39.7], [-4.78, -4.12, 39.16], [-3.18, 2.05, 38.61], [-4.98, 3.87, 38.08], [-1.53, 0.38, 37.89], [-7.89, -0.96, 37.43], [-6.25, -2.64, 37.17], [-9.56, 0.72, 36.6], [-3.51, 2.4, 36.07], [-1.71, 0.57, 35.51], [-5.18, 4.08, 35.28], [-6.47, -2.41, 34.87], [-8.11, -0.73, 34.63], [-4.81, -4.09, 34.04], [-3.16, 2.01, 33.5], [-4.94, 3.83, 32.96], [-1.46, 0.3, 32.74], [-7.91, -0.94, 32.29], [-6.25, -2.64, 32.16], [-9.52, 0.71, 31.48], [-3.61, 2.54, 30.9], [-1.79, 0.63, 30.5], [-5.24, 4.19, 29.79], [-6.55, -2.34, 29.85], [-8.12, -0.75, 29.12], [-4.92, -3.98, 29.13], [-6.23, -0.07, 40.99], [-4.37, -1.94, 40.28], [-7.85, 1.57, 40.51], [-4.03, 0.31, 40.46], [-5.64, 1.93, 39.7], [-2.22, -1.52, 39.16], [-5.75, -0.54, 38.61], [-7.55, 1.28, 38.08], [-4.1, -2.22, 37.89], [-5.32, 1.63, 37.43], [-3.69, -0.04, 37.17], [-6.99, 3.32, 36.6], [-6.08, -0.2, 36.07], [-4.28, -2.03, 35.51], [-7.74, 1.48, 35.28], [-3.91, 0.18, 34.87], [-5.55, 1.87, 34.63], [-2.25, -1.49, 34.04], [-5.71, -0.58, 33.5], [-7.49, 1.25, 32.96], [-4.02, -2.29, 32.73], [-5.34, 1.65, 32.25], [-3.68, -0.05, 32.12], [-6.93, 3.27, 31.39], [-6.21, -0.09, 30.9], [-4.34, -1.95, 30.49], [-7.82, 1.55, 29.79], [-3.98, 0.24, 29.77], [-5.58, 1.93, 29.34], [-2.41, -1.36, 28.95]], "largest_force_eV_per_A": 0.011}, "notes_on_the_results": {"warnings": ["HfZrO₄'s bare levels, and so the dipole, are those of its partly filled plane, and may be far from a real surface's. So may the line-up, where the crystals hardly bond."]}, "run_times": ["structure search with the learned potential PET-MAD and D3 (156 atoms): 499 s on 16 vCPUs (AMD EPYC).", "r²SCAN+rVV10 potentials and edges of a bulk crystal in our DFT code (12 atoms): 6 s on 16 vCPUs (AMD EPYC).", "HSE06 band edges of a bulk crystal in our DFT code (12 atoms): 9 s on 16 vCPUs (AMD EPYC).", "r²SCAN+rVV10 relaxation of a slab in our DFT code, 5 runs (60 to 156 atoms): 48 to 727 s each on 16 vCPUs (AMD EPYC, Intel Xeon).", "r²SCAN+rVV10 single point of a slab in our DFT code, 2 runs (156 atoms): 528 to 541 s each on 60 vCPUs (Intel Xeon).", "r²SCAN+rVV10 single point of a slab in our DFT code, 3 runs (60 to 96 atoms): 106 to 452 s each on 16 vCPUs (AMD EPYC, Intel Xeon)."]}